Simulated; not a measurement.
{"series": "Wet etching by HO₂⁻, as an oxidant, with 2 further water molecules: MH₂ with two M′H₃ groups, one of which leaves", "what_changes": "the elements M and M′", "about": "These values are gathered from the members' own records, and the series may have further members that aren't given here. A pair of members is compared in the methods that have both. The methods disagree on it if two put it in opposite orders, each by more than any stated margin, and it's otherwise too close to tell if one is within that margin. Signs are counted likewise. A percentage is null where the mean size is within the margin. Agreement between methods doesn't show that they're right.", "quantities": [{"quantity": "the free-energy barrier at 25 °C, in kJ/mol, as the largest rise from the separate reactants, their complex or an intermediate", "methods_and_checks": ["Each cluster is a free molecule, whose name gives the bond that breaks after a dash, or as atoms 1 and 2 of its SMILES, and one step's rate isn't a film's etch rate. The functionals' values are def2-TZVPD single points by PySCF 2.15.1, in SMD water unless another continuum is named, on B3LYP-D4's structures, which a learned potential proposed, and with B3LYP-D4's vibrations. Any CCSD(T) is Psi4 1.11's DLPNO, with MP2's correction to the basis limit and ωB97M-V's solvation. The separate reactants are the cluster alone, and the etchant with its waters, each at 1 mol/L but for water, which is pure. Every method's barrier is along the path whose top is the lowest found by ωB97M-V, though it may start from a minimum beside that path, and every method's highest free energy is on that same path, which needn't be the lowest by the other methods. These calculations missed their check against measurements. ωB97M-V's barriers are 13 kJ/mol (17%) off on average for molecules in water, and order 49 of 53 clearly different pairs rightly, but its differences are about as far off as the measured ones are large. Against films' etch rates it's 27 kJ/mol (30%) off for Si, Ge and their compounds, and 44 (54%) too low for metals' oxides. It orders only 24 of 35 clear pairs of films rightly, and wrongly makes nitride faster than silica in dilute HF, and Ge slower than Si in H₂O₂.", "In our oxidations by peroxides, ωB97M-V is on average 14 kJ/mol (about 12% of the barrier) above CCSD(T) at 100 highest saddles whose O–O is over 1.7 Å, by up to 49, but on average level with it at 292 shorter ones. So a barrier with a long O–O is probably too high, and its choice between two mechanisms with unlike O–O lengths is unreliable.", "The products' complex is the lowest oxidised form that was found, which may lie further steps beyond the last saddle."], "members": [{"member": "SiH₂(SiH₃)–SiH₃", "note": "Oxidation in several steps. Its record lists a doubt.", "ωB97M-V": 57.7, "PBE0-D3(BJ)": 51.3, "r²SCAN-D4": 32.4, "LC-ωPBE-D3(BJ)": 86.5, "CCSD(T)": 49.3, "ωB97M-V in C-PCM": 46.5}, {"member": "SiH₂(GeH₃)–GeH₃", "note": "Oxidation in several steps.", "ωB97M-V": 54.0, "PBE0-D3(BJ)": 46.8, "r²SCAN-D4": 32.6, "LC-ωPBE-D3(BJ)": 79.0, "ωB97M-V in C-PCM": 41.8}, {"member": "GeH₂(SiH₃)–SiH₃", "note": "Oxidation in several steps. Its record lists a doubt.", "ωB97M-V": 48.9, "PBE0-D3(BJ)": 42.5, "r²SCAN-D4": 32.7, "LC-ωPBE-D3(BJ)": 74.1, "CCSD(T)": 39.7, "ωB97M-V in C-PCM": 39.6}, {"member": "GeH₂(GeH₃)–GeH₃", "note": "Oxidation in one step.", "ωB97M-V": 121.8, "PBE0-D3(BJ)": 109.8, "r²SCAN-D4": 78.3, "LC-ωPBE-D3(BJ)": 151.5, "ωB97M-V in C-PCM": 110.7}], "agreement": {"margin": 4.0, "all methods": {"on_each_member's_sign": {"agree": 4, "disagree": 0}, "on_each_pair's_order": {"agree": 3, "disagree": 0, "too_close_to_tell": 3}}, "PBE0-D3(BJ) against ωB97M-V": {"on_each_member's_sign": {"agree": 4, "disagree": 0}, "on_each_pair's_order": {"agree": 5, "disagree": 0, "too_close_to_tell": 1}, "mean_difference": -8.0, "mean_absolute_difference_as_percent_of_the_mean_size": 11.3, "mean_absolute_difference_in_changes_between_members_as_percent_of_their_mean_size": 7.9}, "r²SCAN-D4 against ωB97M-V": {"on_each_member's_sign": {"agree": 4, "disagree": 0}, "on_each_pair's_order": {"agree": 3, "disagree": 0, "too_close_to_tell": 3}, "mean_difference": -26.6, "mean_absolute_difference_as_percent_of_the_mean_size": 37.7, "mean_absolute_difference_in_changes_between_members_as_percent_of_their_mean_size": 38.6}, "LC-ωPBE-D3(BJ) against ωB97M-V": {"on_each_member's_sign": {"agree": 4, "disagree": 0}, "on_each_pair's_order": {"agree": 5, "disagree": 0, "too_close_to_tell": 1}, "mean_difference": 27.2, "mean_absolute_difference_as_percent_of_the_mean_size": 38.5, "mean_absolute_difference_in_changes_between_members_as_percent_of_their_mean_size": 8.0}, "ωB97M-V in C-PCM against ωB97M-V": {"on_each_member's_sign": {"agree": 4, "disagree": 0}, "on_each_pair's_order": {"agree": 4, "disagree": 0, "too_close_to_tell": 2}, "mean_difference": -10.9, "mean_absolute_difference_as_percent_of_the_mean_size": 15.5, "mean_absolute_difference_in_changes_between_members_as_percent_of_their_mean_size": 4.0}, "CCSD(T) against ωB97M-V": {"on_each_member's_sign": {"agree": 2, "disagree": 0}, "on_each_pair's_order": {"agree": 1, "disagree": 0}, "mean_difference": -8.8, "mean_absolute_difference_as_percent_of_the_mean_size": 16.5, "mean_absolute_difference_in_changes_between_members_as_percent_of_their_mean_size": 9.1}}}, {"quantity": "the path's highest free energy above the separate reactants at 25 °C, in kJ/mol", "methods_and_checks": ["Each cluster is a free molecule, whose name gives the bond that breaks after a dash, or as atoms 1 and 2 of its SMILES, and one step's rate isn't a film's etch rate. The functionals' values are def2-TZVPD single points by PySCF 2.15.1, in SMD water unless another continuum is named, on B3LYP-D4's structures, which a learned potential proposed, and with B3LYP-D4's vibrations. Any CCSD(T) is Psi4 1.11's DLPNO, with MP2's correction to the basis limit and ωB97M-V's solvation. The separate reactants are the cluster alone, and the etchant with its waters, each at 1 mol/L but for water, which is pure. Every method's barrier is along the path whose top is the lowest found by ωB97M-V, though it may start from a minimum beside that path, and every method's highest free energy is on that same path, which needn't be the lowest by the other methods. These calculations missed their check against measurements. ωB97M-V's barriers are 13 kJ/mol (17%) off on average for molecules in water, and order 49 of 53 clearly different pairs rightly, but its differences are about as far off as the measured ones are large. Against films' etch rates it's 27 kJ/mol (30%) off for Si, Ge and their compounds, and 44 (54%) too low for metals' oxides. It orders only 24 of 35 clear pairs of films rightly, and wrongly makes nitride faster than silica in dilute HF, and Ge slower than Si in H₂O₂.", "In our oxidations by peroxides, ωB97M-V is on average 14 kJ/mol (about 12% of the barrier) above CCSD(T) at 100 highest saddles whose O–O is over 1.7 Å, by up to 49, but on average level with it at 292 shorter ones. So a barrier with a long O–O is probably too high, and its choice between two mechanisms with unlike O–O lengths is unreliable.", "The products' complex is the lowest oxidised form that was found, which may lie further steps beyond the last saddle."], "members": [{"member": "SiH₂(SiH₃)–SiH₃", "ωB97M-V": 57.7, "PBE0-D3(BJ)": 51.3, "r²SCAN-D4": 32.4, "LC-ωPBE-D3(BJ)": 86.5, "CCSD(T)": 49.3, "ωB97M-V in C-PCM": 46.5}, {"member": "SiH₂(GeH₃)–GeH₃", "ωB97M-V": 54.0, "PBE0-D3(BJ)": 46.8, "r²SCAN-D4": 32.6, "LC-ωPBE-D3(BJ)": 79.0, "ωB97M-V in C-PCM": 41.8}, {"member": "GeH₂(SiH₃)–SiH₃", "ωB97M-V": 48.9, "PBE0-D3(BJ)": 42.5, "r²SCAN-D4": 32.7, "LC-ωPBE-D3(BJ)": 74.1, "CCSD(T)": 39.7, "ωB97M-V in C-PCM": 39.6}, {"member": "GeH₂(GeH₃)–GeH₃", "ωB97M-V": 121.8, "PBE0-D3(BJ)": 109.8, "r²SCAN-D4": 78.3, "LC-ωPBE-D3(BJ)": 151.5, "ωB97M-V in C-PCM": 110.7}], "agreement": {"margin": 4.0, "all methods": {"on_each_member's_sign": {"agree": 4, "disagree": 0}, "on_each_pair's_order": {"agree": 3, "disagree": 0, "too_close_to_tell": 3}}, "PBE0-D3(BJ) against ωB97M-V": {"on_each_member's_sign": {"agree": 4, "disagree": 0}, "on_each_pair's_order": {"agree": 5, "disagree": 0, "too_close_to_tell": 1}, "mean_difference": -8.0, "mean_absolute_difference_as_percent_of_the_mean_size": 11.3, "mean_absolute_difference_in_changes_between_members_as_percent_of_their_mean_size": 7.9}, "r²SCAN-D4 against ωB97M-V": {"on_each_member's_sign": {"agree": 4, "disagree": 0}, "on_each_pair's_order": {"agree": 3, "disagree": 0, "too_close_to_tell": 3}, "mean_difference": -26.6, "mean_absolute_difference_as_percent_of_the_mean_size": 37.7, "mean_absolute_difference_in_changes_between_members_as_percent_of_their_mean_size": 38.6}, "LC-ωPBE-D3(BJ) against ωB97M-V": {"on_each_member's_sign": {"agree": 4, "disagree": 0}, "on_each_pair's_order": {"agree": 5, "disagree": 0, "too_close_to_tell": 1}, "mean_difference": 27.2, "mean_absolute_difference_as_percent_of_the_mean_size": 38.5, "mean_absolute_difference_in_changes_between_members_as_percent_of_their_mean_size": 8.0}, "ωB97M-V in C-PCM against ωB97M-V": {"on_each_member's_sign": {"agree": 4, "disagree": 0}, "on_each_pair's_order": {"agree": 4, "disagree": 0, "too_close_to_tell": 2}, "mean_difference": -10.9, "mean_absolute_difference_as_percent_of_the_mean_size": 15.5, "mean_absolute_difference_in_changes_between_members_as_percent_of_their_mean_size": 4.0}, "CCSD(T) against ωB97M-V": {"on_each_member's_sign": {"agree": 2, "disagree": 0}, "on_each_pair's_order": {"agree": 1, "disagree": 0}, "mean_difference": -8.8, "mean_absolute_difference_as_percent_of_the_mean_size": 16.5, "mean_absolute_difference_in_changes_between_members_as_percent_of_their_mean_size": 9.1}}}]}